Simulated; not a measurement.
{"series": "added HCl (18 for each (1×1) cell), on bare (111) faces of the class: oxide", "what_changes": "the material, and with it the slab's cell and thickness", "about": "These values are gathered from the members' own records, and the series may have further members that aren't given here. A pair of members is compared in the methods that have both. The methods disagree on it if two put it in opposite orders, each by more than any stated margin, and it's otherwise too close to tell if one is within that margin. Signs are counted likewise. A percentage is null where the mean size is within the margin. Agreement between methods doesn't show that they're right.", "quantities": [{"quantity": "the mean energy of HCl(g) → HCl(surface, split or whole), in eV", "methods_and_checks": ["r²SCAN+rVV10, on the lowest structures that a search on learned potentials and DFT's relaxations found. A mean or a change counts from the starting surface. RPBE, rev-vdW-DF2 and HSE06 are single points on the r²SCAN+rVV10 structures and lattice, and of those only rev-vdW-DF2 has dispersion. The cell keeps the untreated lattice, so a modified layer can be strained. Energies have no zero-point, thermal or spin–orbit terms, and none is a barrier. These values haven't been checked against measurements."], "members": [{"member": "bare bixbyite In₂O₃(111), at 10.1 per nm²", "note": "Back bonds broken in the cell: 15. Added atoms that lie beneath a neighbour, other than H on N, O or a halogen: 3. Atoms other than H, N, O, S and halogens that lie over 1.2 Å from the starting places that they best match: 3 In (up to 4.9 Å; 3 lifted by over 1.5 Å, and at most 4.0). Still whole: 0 of the 18 HCl. Formed, and still on the surface: 1 H₃O⁺.", "r²SCAN+rVV10": -1.38, "RPBE": -0.81, "rev-vdW-DF2": -1.21, "HSE06": -1.18}, {"member": "bare bixbyite Y₂O₃(111), at 9.3 per nm²", "note": "Back bonds broken in the cell: 22. Added atoms that lie beneath a neighbour, other than H on N, O or a halogen: 4. Atoms other than H, N, O, S and halogens that lie over 1.2 Å from the starting places that they best match: 4 Y (up to 7.9 Å; 2 lifted by over 1.5 Å, and at most 4.7). Still whole: 0 of the 18 HCl. New bonds among the surface's own atoms: 11 Y–O. Formed, and still on the surface: 2 H₂O (2 bonded to an atom of the surface).", "r²SCAN+rVV10": -1.8, "RPBE": -1.1, "rev-vdW-DF2": -1.57, "HSE06": -1.53}], "agreement": {"margin": 0.03, "all methods": {"on_each_member's_sign": {"agree": 2, "disagree": 0}, "on_each_pair's_order": {"agree": 1, "disagree": 0}}, "RPBE against r²SCAN+rVV10": {"on_each_member's_sign": {"agree": 2, "disagree": 0}, "on_each_pair's_order": {"agree": 1, "disagree": 0}, "mean_difference": 0.635, "mean_absolute_difference_as_percent_of_the_mean_size": 39.9, "mean_absolute_difference_in_changes_between_members_as_percent_of_their_mean_size": 31.0}, "rev-vdW-DF2 against r²SCAN+rVV10": {"on_each_member's_sign": {"agree": 2, "disagree": 0}, "on_each_pair's_order": {"agree": 1, "disagree": 0}, "mean_difference": 0.2, "mean_absolute_difference_as_percent_of_the_mean_size": 12.6, "mean_absolute_difference_in_changes_between_members_as_percent_of_their_mean_size": 14.3}, "HSE06 against r²SCAN+rVV10": {"on_each_member's_sign": {"agree": 2, "disagree": 0}, "on_each_pair's_order": {"agree": 1, "disagree": 0}, "mean_difference": 0.235, "mean_absolute_difference_as_percent_of_the_mean_size": 14.8, "mean_absolute_difference_in_changes_between_members_as_percent_of_their_mean_size": 16.7}}}, {"quantity": "the rise of the vacuum level over the slab's inside, in eV", "methods_and_checks": ["r²SCAN+rVV10, on the lowest structures that a search on learned potentials and DFT's relaxations found. A mean or a change counts from the starting surface. RPBE, rev-vdW-DF2 and HSE06 are single points on the r²SCAN+rVV10 structures and lattice, and of those only rev-vdW-DF2 has dispersion. The cell keeps the untreated lattice, so a modified layer can be strained. Energies have no zero-point, thermal or spin–orbit terms, and none is a barrier. These values haven't been checked against measurements. A rebuilt layer's shift of levels depends on the structure that its search ended in, which all the methods share. In 76 such layers a second search moved it by a mean 22% (0.24 eV) in r²SCAN+rVV10, and by up to 2 eV, with a change of sign. It moved 78 plain overlayers' shifts by a mean 4%, and seven of those by 0.05 to 0.5 eV."], "members": [{"member": "bare bixbyite In₂O₃(111), at 10.1 per nm²", "r²SCAN+rVV10": 1.94, "RPBE": 1.96, "rev-vdW-DF2": 1.75, "HSE06": 2.08}, {"member": "bare bixbyite Y₂O₃(111), at 9.3 per nm²", "r²SCAN+rVV10": 1.58, "RPBE": 1.62, "rev-vdW-DF2": 1.44, "HSE06": 1.63}], "agreement": {"margin": 0.03, "all methods": {"on_each_member's_sign": {"agree": 2, "disagree": 0}, "on_each_pair's_order": {"agree": 1, "disagree": 0}}, "RPBE against r²SCAN+rVV10": {"on_each_member's_sign": {"agree": 2, "disagree": 0}, "on_each_pair's_order": {"agree": 1, "disagree": 0}, "mean_difference": 0.03, "mean_absolute_difference_as_percent_of_the_mean_size": 1.7, "mean_absolute_difference_in_changes_between_members_as_percent_of_their_mean_size": 5.6}, "rev-vdW-DF2 against r²SCAN+rVV10": {"on_each_member's_sign": {"agree": 2, "disagree": 0}, "on_each_pair's_order": {"agree": 1, "disagree": 0}, "mean_difference": -0.165, "mean_absolute_difference_as_percent_of_the_mean_size": 9.4, "mean_absolute_difference_in_changes_between_members_as_percent_of_their_mean_size": 13.9}, "HSE06 against r²SCAN+rVV10": {"on_each_member's_sign": {"agree": 2, "disagree": 0}, "on_each_pair's_order": {"agree": 1, "disagree": 0}, "mean_difference": 0.095, "mean_absolute_difference_as_percent_of_the_mean_size": 5.4, "mean_absolute_difference_in_changes_between_members_as_percent_of_their_mean_size": 25.0}}}]}